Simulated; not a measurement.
{"material": "F-43m GaP(110) on Pm-3m TlCl(110)", "family": "junctions of semiconductors and insulators", "design": {"substrate": "TlCl", "film": "GaP", "fit": 1}, "method": "One abrupt interface between two stoichiometric slabs in vacuum, at 0 K, with the film strained to the substrate. Indices are on the axes of each space group's standard setting. Each crystal was relaxed beforehand in r²SCAN+rVV10 in VASP. The learned potential PET-MAD ranked its faces and endings, and with D3 chose the arrangement, and but for magnetic metals and some other magnets set the film's thinning and inner displacements and each slab's far face, which DFT holds as they are. r²SCAN+rVV10 in our DFT code (PAW, 480 eV, dipole correction) relaxed up to 6 Å on each side of the interface, and the same atoms of each slab alone, for up to three pairs of endings. The values are those of the pair with the highest work of separation less the cost of its two cuts, which is the potential's less what the bare slabs gain in DFT. Band edges are those of the unstrained bulk crystals in HSE06, plus any spin–orbit shift, lined up by the atoms' potentials in each slab's middle, and followed to the interface along any field there. The spin–orbit shifts of TlCl are HSE06's own, on that build. They're how far the whole zone's edges move, against the mean potential, when the coupling is turned on. The spin–orbit shifts of GaP are from r²SCAN in VASP.", "check_against_measurements": {"summary": "The valence offsets were compared with published measurements on 103 pairs, whatever face was measured, and the conduction offsets on 40, many of them derived from measured gaps. They were 0.91 and 0.93 eV off (root mean square). Half of the valence offsets were within 0.38 eV, but 19 missed by over 1 eV, and the worst by 3.9 eV. Sorted afterwards, those with a face that is said to be made neutral by a partly filled plane, or with a warning of a field, did no better than predicting no change, and those with a gap of over 6 eV were about 1.2 eV off. The work and the dipole are unchecked. About a fifth of the library was added after this comparison: most of its magnets, ordered alloys and semimetals, every crystal of over 24 atoms, and those with Pr, Nd or a noble gas.", "properties": {"valence offset": {"bar": "missed, with a mean error in a change of 0.92 eV, against a bar of 0.35 and 1.76 for predicting no change", "least_change_taken_as_resolved": "0.95 eV"}, "conduction offset": {"bar": "missed, with a mean error in a change of 0.70 eV, against a bar of 0.35 and 1.42 for predicting no change", "least_change_taken_as_resolved": "0.95 eV"}}}, "known_limit": "Our DFT code often warns that a k-mesh, which is shifted off Γ, lacks the crystal's symmetry. For 107 bulk crystals with that warning, the HSE06 gaps were within 0.1 eV of VASP's. Its effect on the slabs is untested.", "warnings": ["Nothing tests how far the two crystals would react in time, or whether this interface could be grown. Other faces, endings or oxygen contents can give very different values."], "caution": "Some of these results are doubtful; see the notes after them.", "substrate": {"formula": "TlCl", "space_group": "Pm-3m", "lattice_lengths_A": [3.796, 3.796, 3.796], "face": "(110)", "cells_in_the_ending": 1, "outer_planes_before_relaxing": "TlCl, TlCl at 2.7 Å", "on_the_relaxed_bare_face": "each element's outermost atom lies at a depth of 0.0 Å for Tl and 0.0 Å for Cl", "hse06_gap_eV": 2.22, "r2scan_rvv10_gap_without_spin_orbit_coupling_eV": 2.37, "spin_orbit_coupling_included": true, "bare_ionisation_energy_eV": 6.01, "bare_electron_affinity_eV": 3.79}, "film": {"formula": "GaP", "space_group": "F-43m", "lattice_lengths_A": [5.434, 5.434, 5.434], "face": "(110)", "cells_in_the_ending": 1, "outer_planes_before_relaxing": "GaP, GaP at 1.9 Å", "on_the_relaxed_bare_face": "each element's outermost atom lies at a depth of 0.0 Å for P and 0.6 Å for Ga", "note": "The lattice lengths are the unstrained crystal's, and the bare levels the strained film's.", "hse06_gap_eV": 2.21, "r2scan_rvv10_gap_without_spin_orbit_coupling_eV": 1.79, "spin_orbit_coupling_included": true, "bare_ionisation_energy_eV": 5.71, "bare_electron_affinity_eV": 3.5}, "fit": "1 cell of GaP(110) on 1 of TlCl(110), with [1-10] along [001], in 20.4 Å² and 34 atoms; the film is strained by −1.2% and −1.2% in the plane and +0.8% along its normal", "values": {"valence_offset_eV": 1.47, "conduction_offset_eV": 1.45, "work_of_separation_J_per_m2": 0.66, "shortest_distance_across_A": 2.43, "interface_dipole_eV": 1.17, "alignment": "staggered (type II), with the lower conduction edge in TlCl and the higher valence edge in GaP"}, "standard_errors": {}, "definitions": {"valence_offset_eV": "The film's valence edge less the substrate's.", "conduction_offset_eV": "The film's conduction edge less the substrate's.", "work_of_separation_J_per_m2": "The energy to part the interface into two relaxed slabs, with the film still strained.", "shortest_distance_across_A": "The shortest distance between an atom of the substrate and one of the film.", "interface_dipole_eV": "How far joining raises the film's levels against the substrate's, from where a common vacuum level puts them."}, "search": ["the learned potential PET-MAD, with D3's dispersion, relaxed 32 placings, and has a work of separation of 0.66 J/m² for this one", "TlCl ends, before relaxing and in one cell of its face, in TlCl, TlCl at 2.7 Å", "GaP ends, before relaxing and in one cell of its face, in GaP, GaP at 1.9 Å"], "other_endings": [], "bonding": "shortest distance across 2.43 Å (Ga–Cl, the film's atom first); contacts within 1.17 times their covalent radii and 0.7 Å of both atoms' shortest: Ga–Cl 4.9 per nm² at 2.43 Å, P–Tl 4.9 per nm² at 2.82 Å", "structure": {"cell_A": [[3.796, 0.0, 0.0], [0.0, 5.369, 0.0], [0.0, 0.0, 50.4]], "symbols": "Tl Cl Tl Cl Tl Cl Tl Cl Tl Cl Tl Cl Tl Cl Ga P Ga P Ga P Ga P Ga P Ga P Ga P Ga P Ga P Ga P", "substrate_atoms": 14, "positions_from_the_learned_potential_A": [[3.79, 5.37, 6.89], [1.89, 2.69, 6.95], [0.0, 2.68, 9.57], [1.9, 0.0, 9.51], [0.0, 0.0, 12.32], [1.9, 2.68, 12.32], [0.0, 2.68, 15.0], [1.9, 0.0, 15.0], [0.0, 0.0, 17.69], [1.9, 2.68, 17.69], [3.78, 2.76, 20.32], [1.9, 5.26, 20.31], [0.01, 0.61, 23.11], [1.91, 2.98, 23.83], [0.01, 1.5, 42.9], [1.91, 2.65, 43.51], [1.91, 3.8, 41.44], [0.02, 5.16, 41.34], [0.01, 1.14, 39.4], [1.91, 2.5, 39.45], [1.91, 3.8, 37.49], [0.01, 5.16, 37.49], [0.01, 1.12, 35.56], [1.91, 2.48, 35.56], [1.91, 3.8, 33.62], [0.01, 5.16, 33.62], [0.01, 1.12, 31.68], [1.91, 2.48, 31.68], [1.91, 3.81, 29.75], [0.01, 5.16, 29.76], [0.02, 1.12, 27.82], [1.91, 2.47, 27.83], [1.92, 3.96, 26.03], [0.02, 5.25, 25.86]], "relaxed_positions_A": [[3.79, 5.37, 6.89], [1.89, 2.69, 6.95], [0.0, 2.68, 9.57], [1.9, 0.0, 9.51], [0.0, 0.0, 12.32], [1.9, 2.68, 12.32], [0.0, 2.68, 15.0], [1.9, 0.0, 15.0], [0.0, 0.0, 17.69], [1.9, 2.68, 17.69], [3.79, 2.77, 20.35], [1.9, 5.28, 20.26], [0.01, 0.61, 23.11], [1.91, 2.97, 23.8], [0.01, 1.51, 42.91], [1.91, 2.65, 43.52], [1.92, 3.81, 41.44], [0.02, 5.17, 41.35], [0.02, 1.14, 39.41], [1.91, 2.5, 39.45], [1.91, 3.81, 37.5], [0.01, 5.16, 37.5], [0.01, 1.12, 35.56], [1.91, 2.48, 35.56], [1.91, 3.81, 33.63], [0.01, 5.16, 33.63], [0.01, 1.12, 31.69], [1.91, 2.48, 31.69], [1.91, 3.81, 29.76], [0.01, 5.17, 29.75], [0.01, 1.12, 27.81], [1.91, 2.47, 27.82], [1.91, 3.95, 26.02], [0.01, 5.25, 25.84]], "largest_force_eV_per_A": 0.055}, "notes_on_the_results": {"warnings": ["The comparison with measurements had no search of the whole zone, and took every spin–orbit shift from r²SCAN, so it doesn't test how the edges of TlCl are found here."]}, "run_times": ["structure search with the learned potential PET-MAD and D3 (34 atoms): 82 s on 16 vCPUs (Intel Xeon).", "r²SCAN+rVV10 potentials and edges of a bulk crystal in our DFT code, 2 runs (2 atoms): 3 to 4 s each on 16 vCPUs (AMD EPYC).", "HSE06 band edges of a bulk crystal in our DFT code, 2 runs (2 atoms): 4 to 8 s each on 16 vCPUs (AMD EPYC, Intel Xeon).", "r²SCAN+rVV10 relaxation of a slab in our DFT code, 3 runs (14 to 34 atoms): 14 to 29 s each on 16 vCPUs (AMD EPYC).", "r²SCAN+rVV10 single point of a slab in our DFT code, 3 runs (14 to 34 atoms): 5 to 17 s each on 16 vCPUs (AMD EPYC).", "HSE06 band edges of TlCl, at listed points and over the zone, in our DFT code (2 atoms): 6 s on 16 vCPUs (AMD EPYC).", "HSE06 band edges of TlCl over the zone, without and with spin–orbit coupling, each started from r²SCAN, in our DFT code (2 atoms): 19 s on 16 vCPUs (Intel Xeon).", "HSE06 band edges of GaP, at listed points and over the zone, in our DFT code (2 atoms): 10 s on 16 vCPUs (AMD EPYC)."]}